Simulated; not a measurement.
{"series": "The (010) films of Cu3Al (space group Pmmn) with both faces ending in Al and Cu", "what_changes": "the thickness", "about": "These values are gathered from the members' own records, and the series may have further members that aren't given here. A pair of members is compared in the methods that have both. The methods disagree on it if two put it in opposite orders, each by more than any stated margin, and it's otherwise too close to tell if one is within that margin. Signs are counted likewise. A percentage is null where the mean size is within the margin. Agreement between methods doesn't show that they're right.", "quantities": [{"quantity": "the ballistic conductance per area along [100], in 1/(fΩ m²)", "methods_and_checks": ["Plane-wave DFT in VASP, for perfect, free-standing cuts through the crystal, relaxed in r²SCAN in their shortest repeat, and scaled to each other method's lattice. Sizes are nominal. The ballistic conductance counts the open channels at 300 K, and isn't a resistivity. It hasn't been checked against measurements."], "members": [{"member": "0.39 nm, of Al2Cu4", "r²SCAN": 1.27, "PBEsol": 1.28, "RPBE": 1.25}, {"member": "0.64 nm, of Al3Cu7", "r²SCAN": 1.11, "PBEsol": 1.14, "RPBE": 1.11}, {"member": "1.16 nm, of Al5Cu13", "r²SCAN": 0.916, "PBEsol": 0.925, "RPBE": 0.901}], "agreement": {"margin": 0.03, "all methods": {"on_each_member's_sign": {"agree": 3, "disagree": 0}, "on_each_pair's_order": {"agree": 3, "disagree": 0}}, "PBEsol against r²SCAN": {"on_each_member's_sign": {"agree": 3, "disagree": 0}, "on_each_pair's_order": {"agree": 3, "disagree": 0}, "mean_difference": 0.0163, "mean_absolute_difference_as_percent_of_the_mean_size": 1.5, "mean_absolute_difference_in_changes_between_members_as_percent_of_their_mean_size": 5.9}, "RPBE against r²SCAN": {"on_each_member's_sign": {"agree": 3, "disagree": 0}, "on_each_pair's_order": {"agree": 3, "disagree": 0}, "mean_difference": -0.0117, "mean_absolute_difference_as_percent_of_the_mean_size": 1.1, "mean_absolute_difference_in_changes_between_members_as_percent_of_their_mean_size": 5.6}}}, {"quantity": "the ballistic conductance per area along [001], in 1/(fΩ m²)", "methods_and_checks": ["Plane-wave DFT in VASP, for perfect, free-standing cuts through the crystal, relaxed in r²SCAN in their shortest repeat, and scaled to each other method's lattice. Sizes are nominal. The ballistic conductance counts the open channels at 300 K, and isn't a resistivity. It hasn't been checked against measurements."], "members": [{"member": "0.39 nm, of Al2Cu4", "r²SCAN": 0.828, "PBEsol": 0.846, "RPBE": 0.844}, {"member": "0.64 nm, of Al3Cu7", "r²SCAN": 0.941, "PBEsol": 0.97, "RPBE": 0.913}, {"member": "1.16 nm, of Al5Cu13", "r²SCAN": 0.844, "PBEsol": 0.824, "RPBE": 0.785}], "agreement": {"margin": 0.03, "all methods": {"on_each_member's_sign": {"agree": 3, "disagree": 0}, "on_each_pair's_order": {"agree": 2, "disagree": 0, "too_close_to_tell": 1}}, "PBEsol against r²SCAN": {"on_each_member's_sign": {"agree": 3, "disagree": 0}, "on_each_pair's_order": {"agree": 2, "disagree": 0, "too_close_to_tell": 1}, "mean_difference": 0.009, "mean_absolute_difference_as_percent_of_the_mean_size": 2.6, "mean_absolute_difference_in_changes_between_members_as_percent_of_their_mean_size": 43.4}, "RPBE against r²SCAN": {"on_each_member's_sign": {"agree": 3, "disagree": 0}, "on_each_pair's_order": {"agree": 2, "disagree": 0, "too_close_to_tell": 1}, "mean_difference": -0.0237, "mean_absolute_difference_as_percent_of_the_mean_size": 3.9, "mean_absolute_difference_in_changes_between_members_as_percent_of_their_mean_size": 66.4}}}, {"quantity": "the excess energy over the bulk and any surplus element, for the nominal surface, as a mean of both faces, in J/m²", "methods_and_checks": ["Plane-wave DFT in VASP, for perfect, free-standing cuts through the crystal, relaxed in r²SCAN in their shortest repeat, and scaled to each other method's lattice. Sizes are nominal. The ballistic conductance counts the open channels at 300 K, and isn't a resistivity. It hasn't been checked against measurements."], "members": [{"member": "0.39 nm, of Al2Cu4", "r²SCAN": 1.54, "PBEsol": 1.6, "RPBE": 1.18}, {"member": "0.64 nm, of Al3Cu7", "r²SCAN": 1.52, "PBEsol": 1.58, "RPBE": 1.18}, {"member": "1.16 nm, of Al5Cu13", "r²SCAN": 1.46, "PBEsol": 1.52, "RPBE": 1.11}], "agreement": {"margin": 0.03, "all methods": {"on_each_member's_sign": {"agree": 3, "disagree": 0}, "on_each_pair's_order": {"agree": 2, "disagree": 0, "too_close_to_tell": 1}}, "PBEsol against r²SCAN": {"on_each_member's_sign": {"agree": 3, "disagree": 0}, "on_each_pair's_order": {"agree": 2, "disagree": 0, "too_close_to_tell": 1}, "mean_difference": 0.06, "mean_absolute_difference_as_percent_of_the_mean_size": 4.0, "mean_absolute_difference_in_changes_between_members_as_percent_of_their_mean_size": 0.0}, "RPBE against r²SCAN": {"on_each_member's_sign": {"agree": 3, "disagree": 0}, "on_each_pair's_order": {"agree": 2, "disagree": 0, "too_close_to_tell": 1}, "mean_difference": -0.35, "mean_absolute_difference_as_percent_of_the_mean_size": 23.2, "mean_absolute_difference_in_changes_between_members_as_percent_of_their_mean_size": 25.0}}}]}